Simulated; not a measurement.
{"solid": "ZrO2", "about": "A crystal that was calculated as a possible film or rival in conductors' atomic layer deposition. It may be unstable, or no solid at these temperatures. It was relaxed from 3 structures of databases, of which the lowest goes on, with no shaking. No other forms were searched, so this needn't be the lowest or the usual one.", "method": "Plane-wave PAW DFT, with no Hubbard U or spin–orbit coupling. rev-vdW-DF2 made the structures, and the other functionals are single points on those. Each energy had a search for lower electronic states, and is extrapolated to no smearing. optB88-vdW is close kin to rev-vdW-DF2, so their agreement shows little, and RPBE has no dispersion, which leaves layered and molecular crystals strained or unbound. Every functional's thermal terms come from rev-vdW-DF2's harmonic phonons (by phonopy), at a fixed volume, with no electronic, magnetic or configurational entropy. Melting, sublimation and other changes of phase are ignored.", "lab_check": "This sort of solid hasn't been checked against measurements here.", "formation_in_eV_an_atom": {"from": "solid Zr and O₂ as an ideal gas at 1 bar", "static_energy": {"rev-vdW-DF2": -3.62, "r²SCAN+rVV10": -3.811, "optB88-vdW": -3.726, "RPBE": -3.217}, "agreement_on_that": "The methods agree on the sign, and range over 0.59 eV an atom, or 17% of their mean.", "enthalpy_at_298_K": {"rev-vdW-DF2": -3.609, "r²SCAN+rVV10": -3.8, "optB88-vdW": -3.715, "RPBE": -3.206}, "free_energy_at_200_°C": {"rev-vdW-DF2": -3.298, "r²SCAN+rVV10": -3.489, "optB88-vdW": -3.404, "RPBE": -2.895}, "free_energy_at_300_°C": {"rev-vdW-DF2": -3.233, "r²SCAN+rVV10": -3.424, "optB88-vdW": -3.34, "RPBE": -2.83}, "free_energy_at_400_°C": {"rev-vdW-DF2": -3.17, "r²SCAN+rVV10": -3.361, "optB88-vdW": -3.276, "RPBE": -2.767}}, "in_rev-vdW-DF2": {"space_group": "P2_1/c (14)", "volume_in_Å³_an_atom": 11.82, "shortest_distances_in_Å": {"O–O": 2.556, "O–Zr": 2.059, "Zr–Zr": 3.353}, "structure": {"cell": {"a_Å": 5.151, "b_Å": 5.241, "c_Å": 5.323, "alpha": 90.0, "beta": 99.347, "gamma": 90.0}, "fractional_positions": "Zr 0.7232 0.9576 0.7904; Zr 0.7232 0.5424 0.2904; Zr 0.2768 0.4576 0.7096; Zr 0.2768 0.0424 0.2096; O 0.0715 0.1617 0.8396; O 0.0715 0.3383 0.3396; O 0.5520 0.2580 0.0206; O 0.4480 0.7580 0.4794; O 0.5520 0.2420 0.5206; O 0.4480 0.7420 0.9794; O 0.9285 0.6617 0.6604; O 0.9285 0.8383 0.1604"}, "other_forms": [{"space_group": "Pbca (61)", "higher_by_eV_an_atom": 0.009}, {"space_group": "Pnma (62)", "higher_by_eV_an_atom": 0.027}], "phonons": {"atoms_in_the_supercell": 48, "highest_in_cm⁻¹_with_no_LO–TO_splitting": 776, "zero_point_energy_in_eV_an_atom": 0.068, "entropy_at_298_K_in_J/K_a_mole_of_formula_units": 53.5}}, "Kohn–Sham_gap_in_eV_on_the_k-mesh,_which_can_miss_the_band_edges_or_a_crossing": {"rev-vdW-DF2": 3.61, "r²SCAN+rVV10": 4.1, "optB88-vdW": 3.65, "RPBE": 3.69}, "run_times": ["rev-vdW-DF2 relaxation of a crystal, 3 runs (12 to 24 atoms): 9 to 16 s each on 16 vCPUs (AMD EPYC).", "rev-vdW-DF2 single point, with a search for lower electronic states, 3 runs (12 to 24 atoms): 14 to 18 s each on 16 vCPUs (AMD EPYC, Intel Xeon).", "r²SCAN+rVV10 single point, with a search for lower electronic states (12 atoms): 18 s on 16 vCPUs (AMD EPYC).", "optB88-vdW single point, with a search for lower electronic states (12 atoms): 13 s on 16 vCPUs (AMD EPYC).", "RPBE single point, with a search for lower electronic states (12 atoms): 10 s on 16 vCPUs (AMD EPYC).", "rev-vdW-DF2 forces for phonopy's finite displacements, in the DFT code (48 atoms): 97 s on 16 vCPUs (Intel Xeon)."]}